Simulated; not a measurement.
{"reaction": "RuF5 + SiH2Cl2 → RuHF4 + SiHCl2F", "what": "Exchange of ligands in the gas: F on Ru changes places with H on the Si of SiH2Cl2.", "about": "One reaction of two uncharged molecules in the gas. The first is a precursor for atomic layer or chemical vapour deposition, a fragment of one or the product of its earlier exchanges, and the other a co-reactant, etchant, by-product or radical that it may meet. Such reactions run where doses overlap, and are only analogues of those on a surface. The reaction was listed by rule, so the same pair may react faster in another way, and its molecules may never have been made. Each is taken as a monomer, though some, such as BH3 and many of Al's, dimerise. Formulas show which atoms are joined, and no multiple bonds.", "method": {"program": "PySCF 2.15.1, in Gaussian basis sets with density fitting. Elements beyond Kr have scalar-relativistic core potentials, and lighter ones no relativity.", "search": "The learned potential OrbMol-v2 searched each molecule's shapes, conformers and spins. It sought the path from random guesses with the bonds half made, and by drawing the free molecules together, and followed each saddle down on both sides. Isomers of one complex are taken to interconvert freely.", "structures": "The lowest few forms of each molecule and the lowest path's saddles were relaxed in ωB97X-D3(BJ), in def2-TZVP with def2-SVP on C and H. So were that path's intermediates, and the reactants' complex and the deepest one where the potential binds them by over 34 kJ/mol, in one whole spin. That functional also gave the harmonic vibrations (by finite differences), the dipoles, the Mayer bond orders and the Hirshfeld charges, whose free atoms are spherical, spin-restricted Hartree–Fock ones.", "energies": "Single points on those structures in def2-TZVPD, with no counterpoise correction. ωB97M-V is the main method, and each molecule has the spin that is lowest in it. Open shells are unrestricted, and so is a singlet saddle, pair's complex or molecule with a partly filled d shell, where ωB97X-D3(BJ) finds that lower. Those states were tested for stability only in that functional, from which the others start. The d⁰ molecules of Cr, Ru and Os were tested too, unless a doubt says otherwise, but are taken as open shells only where all four functionals prefer that by 8 kJ/mol or more, since exact exchange favours it. Other singlet molecules are restricted and untested. r²SCAN has no exact exchange, and usually puts barriers too low. Spin–orbit coupling is left out, but for the levels of free O, OH and halogen atoms, which are from separate first-order PBE0 runs in our DFT code.", "CCSD(T)": "On restricted Hartree–Fock orbitals with a frozen core, in def2-TZVPP, plus MP2's change on going to def2-QZVPP. It isn't extrapolated to a complete basis. Transition metals' outer s and p shells, and the d shells of Ga to Br and In to I, are correlated in these valence bases with no counterpoise correction, which overbinds their saddles and complexes (by up to 26 kJ/mol, or 39%, in a few tests in MP2).", "thermal_terms": "Ideal gases at 1 bar, of rigid rotors with unscaled harmonic vibrations, each in one conformer. The entropy of modes under about 100 cm⁻¹ is damped by Grimme's formula. All the methods share these terms.", "rates": "Transition-state theory from the free reactants over each saddle, with Eckart's tunnelling. That is in series with their meeting, as hard spheres 5 Å across, and with the products' parting, by detailed balance with such a meeting (or for a single product, with its falling apart at kT/h). They're forward rates, in the limit of high pressure, with any complex in a steady state. An error of 10 kJ/mol changes one eightfold at 300 °C. The shared entropies' error can be tenfold too, and isn't in the spread."}, "known_errors": ["Against measurements on small molecules, ωB97M-V missed three of our five marks. Its reaction enthalpies are off by 7 kJ/mol on average (8%) in 27 cases with no transition metal, which passed, and by 20 (24%) in 14 with one, which missed. Its 16 rates of abstraction are off threefold on average, which passed. Its 12 other rates are off twentyfold, and their changes between like cases by 106%, which missed. The worst are its only two of transition metals: Ti(NMe2)4 with NH3 is ten million times too slow, for no known reason, and Fe(CO)4 with H2, which changes spin, 20,000 times too fast. Its 20 activation energies are off by 7 kJ/mol (42%), which missed. In that order CCSD(T), which lacks that Ti case, is off by 6%, 16%, elevenfold, eightfold and 21%. Four more cases have no calculated rate. Nearly all the rates are of silanes and germanes, and none is of Mo, W, Ru, Rh or Ir, nor of an exchange between centres, a silylation, an addition to an oxo or a transfer of O.", "In 47 random cases with a rate, most of them small, a separate search from other random starts gave one over ten times higher in 1 (2%), by 300,000 times, and over ten times lower in 2.", "DFT refines only the potential's lowest saddle for a stage, unless that fails. "], "molecules": {"RuF5": {"spin": "quartet", "reacting_bonds": ["Ru–F 1.83 Å, order 0.89"], "charges_e": ["Ru +1.02"], "dipole_D": 0.68, "symmetry_number": 4}, "SiH2Cl2": {"spin": "singlet", "reacting_bonds": ["Si–H 1.47 Å, order 0.94"], "charges_e": ["Si +0.35"], "dipole_D": 1.23, "symmetry_number": 2}, "RuHF4": {"spin": "quartet", "reacting_bonds": ["Ru–H 1.55 Å, order 0.93"], "charges_e": ["Ru +0.88"], "dipole_D": 0.58, "symmetry_number": 4}, "SiHCl2F": {"spin": "singlet", "reacting_bonds": ["Si–F 1.59 Å, order 1.15"], "charges_e": ["Si +0.43"], "dipole_D": 1.05, "symmetry_number": 1}}, "reaction_enthalpy_at_298_K_kJ_mol": {"ωB97M-V": -238.9, "PW6B95-D3(BJ)": -228.9, "PBE0-D3(BJ)": -223.7, "r²SCAN-D4": -207.4, "CCSD(T)": -245.5, "range": "38.1 kJ/mol, 17% of their mean size", "signs": "agree"}, "of_which_zero_point_kJ_mol": 0.0, "reaction_entropy_at_298_K_J_mol_K": 6.7, "ωB97M-V_reaction_free_energy_at_1_bar_kJ_mol": {"100 °C": -241.3, "200 °C": -241.9, "300 °C": -242.5, "400 °C": -243.1}, "paths": [{"whole_spin": "quartet", "tries": 240, "path": "The lowest found. A lower one may exist.", "stages": [{"saddle_between": "the reactants' complex and the products' complex, by descents in DFT", "imaginary_mode_cm-1": "127i", "enthalpy_over_the_free_reactants_at_298_K_kJ_mol": {"ωB97M-V": -50.7, "PW6B95-D3(BJ)": -53.6, "PBE0-D3(BJ)": -51.9, "r²SCAN-D4": -57.9, "range": "7.2 kJ/mol, 13% of their mean size", "signs": "agree"}, "of_which_zero_point_kJ_mol": 5.3, "entropy_at_298_K_J_mol_K": -175.0, "parting": ["Ru–F 1.94 Å, order 0.52", "Si–H 1.64 Å, order 0.46"], "forming": ["Ru–H 1.74 Å, order 0.46", "Si–F 2.05 Å, order 0.38"], "other_bonds_between_the_two": ["Ru–Si 2.86 Å, order 0.22"], "charge_on_the_first_reactants_atoms_e": -0.11, "spin_on_them": 3.0, "structure_Å": "Ru 0.00 0.00 0.00; F -0.09 1.58 -0.91; F -1.38 0.42 1.11; F 1.33 0.63 1.05; F 0.20 -1.69 0.68; F -1.10 -0.79 -1.38; Cl -0.06 -0.18 -3.94; Si 0.55 -1.37 -2.44; H -0.04 -2.69 -2.22; H 1.16 -0.49 -1.20; Cl 2.52 -1.79 -2.85"}], "lowest_complexes_found": [{"what": "the products' complex", "enthalpy_over_the_free_reactants_at_298_K_kJ_mol": {"ωB97M-V": -251.2, "PW6B95-D3(BJ)": -243.1, "PBE0-D3(BJ)": -239.2, "r²SCAN-D4": -219.8, "range": "31.4 kJ/mol, 13% of their mean size", "signs": "agree"}, "entropy_at_298_K_J_mol_K": -131.0, "parting": ["Ru–F 4.55 Å, order 0.00", "Si–H 3.32 Å, order 0.00"], "forming": ["Ru–H 1.55 Å, order 0.87", "Si–F 1.58 Å, order 1.17"], "charge_on_the_first_reactants_atoms_e": -0.28, "spin_on_them": 3.03}, {"what": "the reactants' complex", "enthalpy_over_the_free_reactants_at_298_K_kJ_mol": {"ωB97M-V": -85.7, "PW6B95-D3(BJ)": -83.8, "PBE0-D3(BJ)": -81.3, "r²SCAN-D4": -88.2, "range": "6.9 kJ/mol, 8% of their mean size", "signs": "agree"}, "entropy_at_298_K_J_mol_K": -158.6, "parting": ["Ru–F 1.86 Å, order 0.76", "Si–H 1.46 Å, order 0.96"], "forming": ["Ru–H 3.56 Å, order 0.00", "Si–F 2.69 Å, order 0.07"], "other_bonds_between_the_two": ["Ru–Cl 2.48 Å, order 0.55"], "charge_on_the_first_reactants_atoms_e": -0.22, "spin_on_them": 3.0}]}], "rates": {"°C": [100, 200, 300, 400], "log10_rate_constant_cm3_per_molecule_and_s": {"ωB97M-V": [-9.6, -10.1, -10.8, -11.4], "PW6B95-D3(BJ)": [-9.6, -9.9, -10.6, -11.2], "PBE0-D3(BJ)": [-9.6, -10.0, -10.7, -11.3], "r²SCAN-D4": [-9.6, -9.7, -10.2, -10.9], "range": [0.0, 0.4, 0.6, 0.5]}, "ωB97M-V_log10_chance_per_collision": [0.0, -0.6, -1.4, -2.0], "ωB97M-V_limited_at_300_°C_by": "a saddle", "ωB97M-V_tunnelling_factor_at_the_highest_saddle": [1.0, 1.0, 1.0, 1.0]}, "doubts": ["Some of these results are doubtful; see the notes after them."], "notes_on_the_results": {"doubts": ["Its highest saddle lies below the free reactants in electronic energy, where transition-state theory overstates the rate. No barrier was sought on the way into the complex before it."]}, "run_times": ["search over shapes, conformers and spins, with the learned potential OrbMol-v2, 4 runs (5 to 6 atoms): 12 to 32 s each on 4 vCPUs (AMD EPYC, Intel Xeon).", "ωB97X-D3(BJ) relaxations and vibrations, and single points in four functionals, in PySCF, 2 runs (6 atoms): 1,166 to 4,537 s each on 16 vCPUs (AMD EPYC).", "ωB97X-D3(BJ) relaxations and vibrations, and single points in four functionals, in PySCF, 2 runs (5 atoms): 66 to 121 s each on 4 vCPUs (AMD EPYC, Intel Xeon).", "search for a reaction's path, with the learned potential OrbMol-v2, 2 runs (11 atoms): 367 to 457 s each on 16 vCPUs (AMD EPYC).", "ωB97X-D3(BJ) saddle search and vibrations, and single points in four functionals, in PySCF (11 atoms): 3,145 s on 16 vCPUs (Intel Xeon).", "ωB97X-D3(BJ) relaxation of a complex, its vibrations, and single points in four functionals, in PySCF, 2 runs (11 atoms): 1,477 to 1,524 s each on 16 vCPUs (AMD EPYC, Intel Xeon).", "CCSD(T) in a triple-zeta basis, and MP2 in that and a quadruple-zeta one, in PySCF, 2 runs (6 atoms): 1,188 to 1,750 s each on 16 vCPUs (AMD EPYC, Intel Xeon).", "CCSD(T) in a triple-zeta basis, and MP2 in that and a quadruple-zeta one, in PySCF, 2 runs (5 atoms): 63 to 154 s each on 4 vCPUs (AMD EPYC)."]}